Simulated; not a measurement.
{"material": "R-3m Bi₂Se₃(0001) on P3₁21 Te(10-10)", "family": "junctions of semiconductors and insulators", "design": {"substrate": "Te", "film": "Bi2Se3", "fit": 1}, "method": "One abrupt interface between two stoichiometric slabs in vacuum, at 0 K, with the film strained to the substrate. Indices are on the axes of each space group's standard setting. Each crystal was relaxed beforehand in r²SCAN+rVV10 in VASP. The learned potential PET-MAD ranked its faces and endings, and with D3 chose the arrangement, and but for magnetic metals and some other magnets set the film's thinning and inner displacements and each slab's far face, which DFT holds as they are. r²SCAN+rVV10 in our DFT code (PAW, 480 eV, dipole correction) relaxed up to 6 Å on each side of the interface, and the same atoms of each slab alone, for up to three pairs of endings. The values are those of the pair with the highest work of separation less the cost of its two cuts, which is the potential's less what the bare slabs gain in DFT. Band edges are those of the unstrained bulk crystals in HSE06, plus any spin–orbit shift, lined up by the atoms' potentials in each slab's middle, and followed to the interface along any field there. The spin–orbit shifts of Te and Bi₂Se₃ are HSE06's own, on that build. They're how far the whole zone's edges move, against the mean potential, when the coupling is turned on.", "check_against_measurements": {"summary": "The valence offsets were compared with published measurements on 103 pairs, whatever face was measured, and the conduction offsets on 40, many of them derived from measured gaps. They were 0.91 and 0.93 eV off (root mean square). Half of the valence offsets were within 0.38 eV, but 19 missed by over 1 eV, and the worst by 3.9 eV. Sorted afterwards, those with a face that is said to be made neutral by a partly filled plane, or with a warning of a field, did no better than predicting no change, and those with a gap of over 6 eV were about 1.2 eV off. The work and the dipole are unchecked. About a fifth of the library was added after this comparison: most of its magnets, ordered alloys and semimetals, every crystal of over 24 atoms, and those with Pr, Nd or a noble gas.", "properties": {"valence offset": {"bar": "missed, with a mean error in a change of 0.92 eV, against a bar of 0.35 and 1.76 for predicting no change", "least_change_taken_as_resolved": "0.95 eV"}, "conduction offset": {"bar": "missed, with a mean error in a change of 0.70 eV, against a bar of 0.35 and 1.42 for predicting no change", "least_change_taken_as_resolved": "0.95 eV"}}}, "known_limit": "Our DFT code often warns that a k-mesh, which is shifted off Γ, lacks the crystal's symmetry. For 107 bulk crystals with that warning, the HSE06 gaps were within 0.1 eV of VASP's. Its effect on the slabs is untested.", "warnings": ["Nothing tests how far the two crystals would react in time, or whether this interface could be grown. Other faces, endings or oxygen contents can give very different values."], "caution": "Some of these results are doubtful; see the notes after them.", "substrate": {"formula": "Te", "space_group": "P3_121", "lattice_lengths_A": [4.467, 4.467, 5.95], "face": "(10-10)", "cells_in_the_ending": 1, "outer_planes_before_relaxing": "Te, Te at 1.0 Å, Te at 2.1 Å", "hse06_gap_eV": 0.36, "r2scan_rvv10_gap_without_spin_orbit_coupling_eV": 0.34, "spin_orbit_coupling_included": true, "bare_ionisation_energy_eV": 4.66, "bare_electron_affinity_eV": 4.31}, "film": {"formula": "Bi2Se3", "space_group": "R-3m", "lattice_lengths_A": [4.148, 4.148, 29.205], "face": "(0001)", "cells_in_the_ending": 1, "outer_planes_before_relaxing": "Se, Bi at 1.6 Å", "on_the_relaxed_bare_face": "each element's outermost atom lies at a depth of 0.0 Å for Se and 1.5 Å for Bi", "note": "The lattice lengths are the unstrained crystal's, and the bare levels the strained film's.", "hse06_gap_eV": null, "r2scan_rvv10_gap_without_spin_orbit_coupling_eV": 0.57, "spin_orbit_coupling_included": true, "bare_ionisation_energy_eV": null, "bare_electron_affinity_eV": null}, "fit": "7 cells of Bi₂Se₃(0001) on 4 of Te(10-10), with [10-10] along [1-21-3], in 106.3 Å² and 177 atoms; the film is strained by +4.0% and −2.0% in the plane and −0.8% along its normal", "values": {"valence_offset_eV": null, "conduction_offset_eV": null, "work_of_separation_J_per_m2": 0.23, "shortest_distance_across_A": 3.36, "interface_dipole_eV": null, "alignment": null}, "standard_errors": {"valence_offset_eV": null, "conduction_offset_eV": null, "interface_dipole_eV": null}, "definitions": {"valence_offset_eV": "The film's valence edge less the substrate's.", "conduction_offset_eV": "The film's conduction edge less the substrate's.", "work_of_separation_J_per_m2": "The energy to part the interface into two relaxed slabs, with the film still strained.", "shortest_distance_across_A": "The shortest distance between an atom of the substrate and one of the film.", "interface_dipole_eV": "How far joining raises the film's levels against the substrate's, from where a common vacuum level puts them.", "standard_errors": "Rough allowances for tied endings, a field in a slab, charge in r²SCAN's bands or a semimetal's gap on the k-mesh. They aren't statistical, and leave out the method's own error."}, "search": ["the learned potential PET-MAD, with D3's dispersion, relaxed 32 placings, and has a work of separation of 0.26 J/m² for this one", "Te ends, before relaxing and in one cell of its face, in Te, Te at 1.0 Å, Te at 2.1 Å", "Bi₂Se₃ ends, before relaxing and in one cell of its face, in Se, Bi at 1.6 Å"], "other_endings": [], "bonding": "shortest distance across 3.36 Å (Se–Te, the film's atom first); contacts within 1.17 times their covalent radii and 0.7 Å of both atoms' shortest: none", "structure": {"cell_A": [[4.467, 5.95, 0.0], [-13.4, 5.95, 0.0], [0.0, 0.0, 64.0]], "symbols": "Te Te Te Te Te Te Te Te Te Te Te Te Te Te Te Te Te Te Te Te Te Te Te Te Te Te Te Te Te Te Te Te Te Te Te Te Te Te Te Te Te Te Te Te Te Te Te Te Te Te Te Te Te Te Te Te Te Te Te Te Te Te Te Te Te Te Te Te Te Te Te Te Se Bi Se Bi Se Se Bi Se Bi Se Se Bi Se Bi Se Se Bi Se Bi Se Se Bi Se Bi Se Se Bi Se Bi Se Se Bi Se Bi Se Se Bi Se Bi Se Se Bi Se Bi Se Se Bi Se Bi Se Se Bi Se Bi Se Se Bi Se Bi Se Se Bi Se Bi Se Se Bi Se Bi Se Se Bi Se Bi Se Se Bi Se Bi Se Se Bi Se Bi Se Se Bi Se Bi Se Se Bi Se Bi Se Se Bi Se Bi Se Se Bi Se Bi Se", "substrate_atoms": 72, "positions_from_the_learned_potential_A": [[-6.18, 5.84, 6.71], [-7.86, 7.85, 7.62], [-6.12, 9.83, 8.73], [-8.36, 5.94, 10.63], [-5.65, 7.93, 11.64], [-8.34, 9.92, 12.67], [-6.11, 5.95, 14.48], [-7.88, 7.93, 15.51], [-6.11, 9.92, 16.54], [-8.34, 5.95, 18.35], [-5.65, 7.93, 19.38], [-8.34, 9.92, 20.41], [-6.11, 5.95, 22.22], [-7.88, 7.93, 23.25], [-6.13, 9.93, 24.27], [-8.38, 6.08, 26.14], [-5.65, 8.04, 27.27], [-8.52, 10.11, 28.22], [-1.72, 5.84, 6.71], [-3.4, 7.85, 7.62], [-6.12, 3.88, 8.73], [-3.89, 5.94, 10.63], [-1.18, 7.93, 11.64], [-8.34, 3.97, 12.67], [-1.64, 5.95, 14.48], [-3.42, 7.93, 15.51], [-6.11, 3.97, 16.54], [-3.87, 5.95, 18.35], [-1.18, 7.93, 19.38], [-8.34, 3.97, 20.41], [-1.64, 5.95, 22.22], [-3.42, 7.93, 23.25], [-6.13, 3.98, 24.26], [-4.0, 6.01, 26.13], [-1.32, 7.96, 27.14], [-8.27, 4.03, 28.09], [-10.65, 5.84, 6.71], [1.07, 1.9, 7.62], [2.82, 3.88, 8.73], [-12.83, 5.94, 10.63], [-10.12, 7.93, 11.64], [0.59, 3.97, 12.67], [-10.57, 5.95, 14.48], [1.05, 1.98, 15.51], [2.83, 3.97, 16.54], [-12.81, 5.95, 18.35], [-10.12, 7.93, 19.38], [0.59, 3.97, 20.41], [-10.57, 5.95, 22.22], [1.05, 1.98, 23.25], [2.82, 3.97, 24.26], [-12.87, 6.05, 26.14], [-10.15, 8.03, 27.29], [0.35, 4.01, 28.22], [2.75, 5.84, 6.71], [-3.4, 1.9, 7.62], [-1.65, 3.88, 8.73], [0.57, 5.94, 10.63], [-1.18, 1.98, 11.64], [-3.87, 3.97, 12.67], [2.83, 5.95, 14.48], [-3.42, 1.98, 15.51], [-1.64, 3.97, 16.54], [0.59, 5.95, 18.35], [-1.18, 1.98, 19.38], [-3.87, 3.97, 20.41], [2.83, 5.95, 22.22], [-3.42, 1.98, 23.25], [-1.67, 3.98, 24.28], [0.49, 5.95, 26.18], [-1.3, 2.01, 27.2], [-4.1, 4.02, 28.13], [-0.63, 3.52, 57.29], [-2.08, 1.54, 55.77], [0.32, 1.28, 53.85], [3.35, 5.28, 51.96], [-1.93, 1.6, 50.42], [0.31, 1.28, 47.68], [3.32, 5.26, 46.15], [-1.98, 1.58, 44.22], [0.38, 1.31, 42.3], [3.38, 5.28, 40.77], [-2.03, 1.56, 38.03], [0.34, 1.29, 36.49], [3.37, 5.28, 34.6], [-1.84, 1.63, 32.7], [0.51, 1.35, 31.12], [-3.82, 6.07, 57.29], [-5.27, 4.09, 55.77], [-2.87, 3.83, 53.85], [0.16, 7.83, 51.96], [-5.12, 4.15, 50.42], [-2.88, 3.83, 47.68], [0.13, 7.81, 46.15], [-5.17, 4.13, 44.22], [-2.81, 3.86, 42.3], [0.19, 7.83, 40.77], [-5.22, 4.11, 38.03], [-2.85, 3.84, 36.49], [0.2, 7.84, 34.58], [-5.07, 4.17, 32.66], [-2.64, 3.9, 31.19], [0.01, 7.77, 57.29], [-1.44, 5.79, 55.77], [0.96, 5.53, 53.85], [-0.48, 3.58, 51.96], [-1.3, 5.85, 50.42], [0.95, 5.53, 47.68], [-0.51, 3.56, 46.15], [-1.34, 5.83, 44.22], [1.01, 5.56, 42.3], [-0.45, 3.58, 40.77], [-1.39, 5.81, 38.03], [0.98, 5.54, 36.49], [-0.43, 3.61, 34.58], [-1.22, 5.91, 32.68], [1.19, 5.66, 31.16], [-7.01, 8.62, 57.29], [-8.46, 6.64, 55.77], [-6.06, 6.38, 53.85], [-7.49, 4.43, 51.96], [-8.32, 6.7, 50.42], [-6.07, 6.38, 47.68], [-7.53, 4.41, 46.15], [-8.36, 6.68, 44.22], [-6.01, 6.41, 42.3], [-7.46, 4.43, 40.77], [-8.41, 6.66, 38.03], [-6.04, 6.39, 36.49], [-7.46, 4.41, 34.58], [-8.26, 6.68, 32.71], [-5.9, 6.42, 31.12], [-7.64, 4.37, 57.29], [-4.63, 8.34, 55.77], [-2.23, 8.08, 53.85], [-3.67, 6.13, 51.96], [-4.49, 8.4, 50.42], [-2.24, 8.08, 47.68], [-3.7, 6.11, 46.15], [-4.54, 8.38, 44.22], [-2.18, 8.11, 42.3], [-3.64, 6.13, 40.77], [-4.58, 8.36, 38.03], [-2.21, 8.09, 36.49], [-3.63, 6.14, 34.56], [-4.45, 8.4, 32.66], [-2.07, 8.16, 31.13], [3.2, 5.22, 57.29], [1.75, 3.24, 55.77], [-9.25, 8.93, 53.85], [-10.68, 6.98, 51.96], [1.89, 3.3, 50.42], [-9.26, 8.93, 47.68], [-10.72, 6.96, 46.15], [1.85, 3.28, 44.22], [-9.2, 8.96, 42.3], [-10.65, 6.98, 40.77], [1.8, 3.26, 38.03], [-9.23, 8.94, 36.49], [-10.66, 6.99, 34.58], [1.93, 3.32, 32.68], [-9.06, 8.95, 31.21], [-10.83, 6.92, 57.29], [-7.82, 10.9, 55.77], [-9.89, 4.68, 53.85], [-6.86, 8.68, 51.96], [-7.68, 10.95, 50.42], [-9.9, 4.68, 47.68], [-6.89, 8.66, 46.15], [-7.73, 10.93, 44.22], [-9.83, 4.71, 42.3], [-6.83, 8.68, 40.77], [-7.77, 10.91, 38.03], [-9.87, 4.69, 36.49], [-6.83, 8.68, 34.58], [-7.64, 10.98, 32.72], [-9.78, 4.76, 31.19]], "relaxed_positions_A": [[-6.18, 5.84, 6.71], [-7.86, 7.85, 7.62], [-6.12, 9.83, 8.73], [-8.36, 5.94, 10.63], [-5.65, 7.93, 11.64], [-8.34, 9.92, 12.67], [-6.11, 5.95, 14.48], [-7.88, 7.93, 15.51], [-6.11, 9.92, 16.54], [-8.34, 5.95, 18.35], [-5.65, 7.93, 19.38], [-8.34, 9.92, 20.41], [-6.11, 5.95, 22.22], [-7.88, 7.93, 23.25], [-6.11, 9.94, 24.26], [-8.35, 6.05, 26.08], [-5.71, 8.0, 27.13], [-8.49, 10.07, 28.09], [-1.72, 5.84, 6.71], [-3.4, 7.85, 7.62], [-6.12, 3.88, 8.73], [-3.89, 5.94, 10.63], [-1.18, 7.93, 11.64], [-8.34, 3.97, 12.67], [-1.64, 5.95, 14.48], [-3.42, 7.93, 15.51], [-6.11, 3.97, 16.54], [-3.87, 5.95, 18.35], [-1.18, 7.93, 19.38], [-8.34, 3.97, 20.41], [-1.64, 5.95, 22.22], [-3.42, 7.93, 23.25], [-6.11, 3.99, 24.25], [-3.95, 5.99, 26.07], [-1.33, 7.91, 27.05], [-8.33, 4.0, 27.99], [-10.65, 5.84, 6.71], [1.07, 1.9, 7.62], [2.82, 3.88, 8.73], [-12.83, 5.94, 10.63], [-10.12, 7.93, 11.64], [0.59, 3.97, 12.67], [-10.57, 5.95, 14.48], [1.05, 1.98, 15.51], [2.83, 3.97, 16.54], [-12.81, 5.95, 18.35], [-10.12, 7.93, 19.38], [0.59, 3.97, 20.41], [-10.57, 5.95, 22.22], [1.05, 1.98, 23.25], [2.84, 3.98, 24.25], [-12.83, 6.03, 26.06], [-10.17, 8.0, 27.16], [0.35, 3.99, 28.11], [2.75, 5.84, 6.71], [-3.4, 1.9, 7.62], [-1.65, 3.88, 8.73], [0.57, 5.94, 10.63], [-1.18, 1.98, 11.64], [-3.87, 3.97, 12.67], [2.83, 5.95, 14.48], [-3.42, 1.98, 15.51], [-1.64, 3.97, 16.54], [0.59, 5.95, 18.35], [-1.18, 1.98, 19.38], [-3.87, 3.97, 20.41], [2.83, 5.95, 22.22], [-3.42, 1.98, 23.25], [-1.65, 3.98, 24.26], [0.54, 5.94, 26.12], [-1.33, 1.97, 27.1], [-4.1, 4.01, 28.02], [-0.62, 3.52, 57.32], [-2.08, 1.55, 55.8], [0.32, 1.29, 53.88], [3.36, 5.28, 51.98], [-1.93, 1.61, 50.45], [0.31, 1.29, 47.71], [3.32, 5.26, 46.17], [-1.98, 1.59, 44.25], [0.38, 1.32, 42.33], [3.39, 5.29, 40.79], [-2.03, 1.57, 38.06], [0.34, 1.3, 36.52], [3.37, 5.27, 34.63], [-1.85, 1.63, 32.7], [0.51, 1.35, 31.12], [-3.81, 6.07, 57.32], [-5.27, 4.1, 55.8], [-2.87, 3.84, 53.88], [0.17, 7.83, 51.98], [-5.12, 4.16, 50.45], [-2.88, 3.84, 47.71], [0.13, 7.81, 46.17], [-5.17, 4.14, 44.25], [-2.81, 3.87, 42.33], [0.2, 7.84, 40.79], [-5.22, 4.12, 38.06], [-2.85, 3.85, 36.52], [0.2, 7.84, 34.6], [-5.07, 4.18, 32.66], [-2.65, 3.89, 31.18], [0.02, 7.77, 57.32], [-1.44, 5.8, 55.8], [0.96, 5.54, 53.88], [-0.47, 3.58, 51.98], [-1.29, 5.86, 50.45], [0.95, 5.54, 47.71], [-0.51, 3.56, 46.17], [-1.34, 5.84, 44.25], [1.02, 5.57, 42.33], [-0.44, 3.59, 40.79], [-1.39, 5.82, 38.06], [0.98, 5.55, 36.52], [-0.43, 3.61, 34.61], [-1.22, 5.91, 32.69], [1.17, 5.64, 31.16], [-7.0, 8.62, 57.32], [-8.46, 6.65, 55.8], [-6.06, 6.39, 53.88], [-7.49, 4.43, 51.98], [-8.31, 6.71, 50.45], [-6.07, 6.39, 47.71], [-7.53, 4.41, 46.17], [-8.36, 6.69, 44.25], [-6.0, 6.42, 42.33], [-7.46, 4.44, 40.79], [-8.41, 6.67, 38.06], [-6.04, 6.4, 36.52], [-7.45, 4.41, 34.6], [-8.26, 6.69, 32.71], [-5.9, 6.44, 31.12], [-7.64, 4.37, 57.32], [-4.63, 8.35, 55.8], [-2.23, 8.09, 53.88], [-3.66, 6.13, 51.98], [-4.48, 8.41, 50.45], [-2.24, 8.09, 47.71], [-3.7, 6.11, 46.17], [-4.53, 8.39, 44.25], [-2.17, 8.12, 42.33], [-3.63, 6.14, 40.79], [-4.58, 8.37, 38.06], [-2.21, 8.1, 36.52], [-3.63, 6.14, 34.58], [-4.44, 8.41, 32.66], [-2.06, 8.15, 31.12], [3.21, 5.22, 57.32], [1.75, 3.25, 55.8], [-9.25, 8.94, 53.88], [-10.68, 6.98, 51.98], [1.9, 3.31, 50.45], [-9.26, 8.94, 47.71], [-10.72, 6.96, 46.17], [1.85, 3.29, 44.25], [-9.19, 8.97, 42.33], [-10.65, 6.99, 40.79], [1.8, 3.27, 38.06], [-9.23, 8.95, 36.52], [-10.66, 6.99, 34.59], [1.94, 3.32, 32.68], [-9.07, 8.95, 31.2], [-10.83, 6.92, 57.32], [-7.82, 10.9, 55.8], [-9.89, 4.69, 53.88], [-6.85, 8.68, 51.98], [-7.67, 10.96, 50.45], [-9.9, 4.69, 47.71], [-6.89, 8.66, 46.17], [-7.72, 10.94, 44.25], [-9.83, 4.72, 42.33], [-6.82, 8.69, 40.79], [-7.77, 10.92, 38.06], [-9.87, 4.7, 36.52], [-6.82, 8.68, 34.6], [-7.63, 10.98, 32.71], [-9.76, 4.75, 31.17]], "largest_force_eV_per_A": 0.025}, "notes_on_the_results": {"warnings": ["Over the whole zone, and with spin–orbit coupling, HSE06 leaves Bi₂Se₃ next to no gap, so it has no band edges to line up.", "The comparison with measurements had no search of the whole zone, and took every spin–orbit shift from r²SCAN, so it doesn't test how the edges of Te are found here."], "why_null": "Values of valence_offset_eV, conduction_offset_eV, interface_dipole_eV, alignment, hse06_gap_eV, bare_ionisation_energy_eV and bare_electron_affinity_eV that aren't known to be sound are left out."}, "run_times": ["structure search with the learned potential PET-MAD and D3 (177 atoms): 173 s on 16 vCPUs (Intel Xeon).", "r²SCAN+rVV10 potentials and edges of a bulk crystal in our DFT code, 2 runs (3 to 5 atoms): 4 to 10 s each on 16 vCPUs (AMD EPYC, Intel Xeon).", "HSE06 band edges of a bulk crystal in our DFT code, 2 runs (3 to 5 atoms): 7 to 9 s each on 16 vCPUs (AMD EPYC).", "r²SCAN+rVV10 relaxation of a slab in our DFT code, 3 runs (72 to 177 atoms): 106 to 737 s each on 16 vCPUs (AMD EPYC).", "r²SCAN+rVV10 single point of a slab in our DFT code, 3 runs (72 to 177 atoms): 86 to 535 s each on 16 vCPUs (AMD EPYC).", "HSE06 band edges of Te, at listed points and over the zone, in our DFT code (3 atoms): 18 s on 16 vCPUs (AMD EPYC).", "HSE06 band edges of Te over the zone, without and with spin–orbit coupling, each started from r²SCAN, in our DFT code (3 atoms): 130 s on 16 vCPUs (Intel Xeon).", "HSE06 band edges of Bi₂Se₃, at listed points and over the zone, in our DFT code (5 atoms): 15 s on 16 vCPUs (AMD EPYC).", "HSE06 band edges of Bi₂Se₃ over the zone, without and with spin–orbit coupling, each started from r²SCAN, in our DFT code (5 atoms): 351 s on 16 vCPUs (Intel Xeon)."]}